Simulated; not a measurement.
{"material": "Pm-3m TiRu(100) on Ibam SiSe₂(010)", "family": "metals on semiconductors and insulators", "design": {"substrate": "SiSe2", "film": "TiRu", "fit": 1}, "method": "One abrupt interface between two stoichiometric slabs in vacuum, at 0 K, with the film strained to the substrate. Indices are on the axes of each space group's standard setting. Each crystal was relaxed beforehand in r²SCAN+rVV10 in VASP. The learned potential PET-MAD ranked its faces and endings, and with D3 chose the arrangement, and but for magnetic metals and some other magnets set the film's thinning and inner displacements and each slab's far face, which DFT holds as they are. r²SCAN+rVV10 in our DFT code (PAW, 480 eV, dipole correction) relaxed up to 6 Å on each side of the interface, and the same atoms of each slab alone, for up to three pairs of endings. The values are those of the pair with the highest work of separation less the cost of its two cuts, which is the potential's less what the bare slabs gain in DFT. Band edges are those of the unstrained bulk crystals in HSE06, plus any spin–orbit shift from r²SCAN in VASP, lined up by the atoms' potentials in each slab's middle, and followed to the interface along any field there.", "check_against_measurements": {"summary": "The barriers were compared with published measurements on 249 pairs, whatever face was measured and with a pair's two barriers related by its measured gap, and were 0.45 eV off for electrons and 0.53 for holes (root mean square), with the largest misses on wide gaps. Their differences between two substrates under one metal beat predicting none, though for electrons only narrowly without the gaps of over 5 eV, but those between two metals on one substrate didn't: they were 0.44 eV off against 0.38, though 70% of those measured at 0.2 eV or more had the right sign. The works were compared with those of 62 pairs, mostly from liquid drops on ceramics or glass and then raised by 28% (the median by which the solid metals' calculated surface energies exceed their liquids' measured surface tensions), and were 0.76 J/m² too high on average, most of all on nitrides, SiC and diamond, and their differences were worse than predicting none (1.04 against 0.54 J/m²). The dipole is unchecked. Where two metals' barriers were calculated to differ by 0.65 eV or more, the measured difference was typically a third of that, so a ranking of metals is the calculation's, and may not hold in real contacts. The 25 electron barriers that were calculated at 0.6 eV or less, with 1.5 eV or more for holes, were 0.5 eV too low on average. About a fifth of the library was added after this comparison: most of its magnets, ordered alloys and semimetals, every crystal of over 24 atoms, and those with Pr, Nd or a noble gas. Eleven electron barriers with those metals, seven of them Cr's, were then 0.77 eV off, or 0.43 without Cr on BN, which was 2.2 eV too low. Three more were stopped unfinished.", "properties": {"electron barrier": {"bar": "missed, with an error in a change of substrate of 0.63 eV, against a bar of 0.40 and 1.31 for predicting no change", "least_change_taken_as_resolved": "0.65 eV"}, "hole barrier": {"bar": "missed, with an error in a change of substrate of 0.80 eV, against a bar of 0.40 and 1.71 for predicting no change", "least_change_taken_as_resolved": "0.8 eV"}}, "failed": {"a barrier's change between two metals on one substrate": "an error of 0.44 eV, against a bar of 0.40 and 0.38 for predicting no change", "work of separation": "an error in a change of 1.04 J/m², against a bar of 0.45 and 0.54 for predicting no change"}}, "known_limit": "Against measurements of liquid metals on crystals with a gap, this method's works of separation did worse than predicting no change. They are those of ideal, clean faces, and can be many times the measured ones, above all on diamond, SiC and nitrides. Our DFT code often warns that a k-mesh, which is shifted off Γ, lacks the crystal's symmetry. For 107 bulk crystals with that warning, the HSE06 gaps were within 0.1 eV of VASP's. Its effect on the slabs is untested.", "warnings": ["Nothing tests how far the two crystals would react in time, or whether this interface could be grown. Other faces, endings or oxygen contents can give very different values."], "caution": "Some of these results are doubtful; see the notes after them.", "substrate": {"formula": "SiSe2", "space_group": "Ibam", "lattice_lengths_A": [6.008, 9.642, 5.851], "face": "(010)", "cells_in_the_ending": 1, "outer_planes_before_relaxing": "Se₂, Si₂ at 1.2 Å, Se₂ at 2.4 Å", "on_the_relaxed_bare_face": "each element's outermost atom lies at a depth of 0.0 Å for Se and 1.2 Å for Si", "hse06_gap_eV": 2.66, "r2scan_rvv10_gap_without_spin_orbit_coupling_eV": 2.04, "spin_orbit_coupling_included": true, "bare_ionisation_energy_eV": 6.21, "bare_electron_affinity_eV": 3.56}, "film": {"formula": "TiRu", "space_group": "Pm-3m", "lattice_lengths_A": [3.064, 3.064, 3.064], "face": "(100)", "cells_in_the_ending": 1, "outer_planes_before_relaxing": "Ti, Ru at 1.5 Å", "on_the_relaxed_bare_face": "each element's outermost atom lies at a depth of 0.0 Å for Ti and 1.5 Å for Ru", "note": "The lattice lengths are the unstrained crystal's, and the bare levels the strained film's.", "bare_work_function_eV": 4.3}, "fit": "4 cells of TiRu(100) on 1 of SiSe₂(010), with [001] along [001], in 35.1 Å² and 56 atoms; the film is strained by −1.9% and −4.5% in the plane and +1.4% along its normal", "values": {"electron_barrier_eV": 0.96, "hole_barrier_eV": 1.7, "work_of_separation_J_per_m2": 2.48, "shortest_distance_across_A": 2.61, "interface_dipole_eV": -0.22}, "standard_errors": {"work_of_separation_J_per_m2": 0.02, "electron_barrier_eV": 0.41, "hole_barrier_eV": 0.41, "interface_dipole_eV": 0.57, "shortest_distance_across_A": 0.13}, "definitions": {"electron_barrier_eV": "The substrate's conduction edge less the Fermi level.", "hole_barrier_eV": "The Fermi level less the substrate's valence edge.", "work_of_separation_J_per_m2": "The energy to part the interface into two relaxed slabs, with the film still strained.", "shortest_distance_across_A": "The shortest distance between an atom of the substrate and one of the film.", "interface_dipole_eV": "How far joining raises the film's levels against the substrate's, from where a common vacuum level puts them.", "standard_errors": "Rough allowances for tied endings, a field in a slab, charge in r²SCAN's bands or a semimetal's gap on the k-mesh. They aren't statistical, and leave out the method's own error."}, "search": ["the learned potential PET-MAD, with D3's dispersion, relaxed 32 placings of 2 pairs of endings, and has a work of separation of 2.78 J/m² for this one", "SiSe₂ ends, before relaxing and in one cell of its face, in Se₂, Si₂ at 1.2 Å, Se₂ at 2.4 Å", "TiRu ends, before relaxing and in one cell of its face, in Ti, Ru at 1.5 Å"], "other_endings": ["in the same DFT with TiRu ending in Ru, Ti at 1.5 Å, which ranks 0.05 J/m² behind: electron barrier 1.79 eV, hole barrier 0.87 eV, dipole −1.36 eV and work of separation 2.45 J/m², with a bare work function of 3.98 eV for TiRu and Ru–Si nearest across (its joined cell's furthest atom, of Se, moved 1.27 Å; less sure, for a rearranged joined cell and the start of a reaction or of mixing)", "another pair of endings ties with the first, in this ranking or in the potential's alone, so its values could have come first"], "bonding": "shortest distance across 2.61 Å (Ti–Si, the film's atom first); contacts within 1.17 times their covalent radii and 0.7 Å of both atoms' shortest: Ti–Si 11.4 per nm² at 2.61–2.62 Å, Ti–Se 22.8 per nm² at 2.67–2.83 Å", "structure": {"cell_A": [[5.851, 0.0, 0.0], [0.0, 6.008, 0.0], [0.0, 0.0, 43.2]], "symbols": "Se Se Si Si Se Se Se Se Si Si Se Se Se Se Si Si Se Se Se Se Si Si Se Se Ru Ti Ru Ti Ru Ti Ru Ti Ru Ti Ru Ti Ru Ti Ru Ti Ru Ti Ru Ti Ru Ti Ru Ti Ru Ti Ru Ti Ru Ti Ru Ti", "substrate_atoms": 24, "positions_from_the_learned_potential_A": [[5.85, 4.27, 7.15], [2.92, 1.77, 7.14], [4.39, 3.01, 8.37], [1.46, 3.01, 8.36], [5.85, 1.74, 9.57], [2.92, 4.28, 9.58], [2.93, 1.28, 12.03], [0.0, 4.73, 12.03], [1.46, 0.0, 13.23], [4.39, 0.0, 13.23], [2.93, 4.73, 14.42], [0.0, 1.28, 14.42], [0.0, 4.29, 16.85], [2.93, 1.72, 16.85], [4.39, 3.0, 18.05], [1.46, 3.0, 18.05], [0.0, 1.72, 19.24], [2.93, 4.29, 19.24], [2.94, 0.46, 22.98], [0.02, 4.83, 21.4], [1.36, 4.83, 23.22], [4.54, 4.84, 23.22], [2.96, 3.19, 23.01], [0.02, 1.84, 23.8], [0.02, 1.84, 36.06], [4.41, 3.34, 34.77], [0.02, 1.84, 33.12], [4.41, 3.34, 31.63], [0.02, 1.84, 30.07], [4.4, 3.34, 28.52], [0.02, 1.84, 27.03], [4.41, 3.36, 25.36], [2.94, 1.84, 36.06], [1.48, 3.34, 34.77], [2.95, 1.84, 33.12], [1.48, 3.34, 31.63], [2.95, 1.84, 30.06], [1.49, 3.34, 28.52], [2.94, 1.83, 26.94], [1.48, 3.36, 25.36], [0.02, 4.84, 36.06], [4.41, 0.33, 34.77], [0.02, 4.84, 33.12], [4.41, 0.34, 31.63], [0.02, 4.84, 30.06], [4.4, 0.33, 28.52], [0.02, 4.84, 26.98], [4.41, 0.32, 25.36], [2.94, 4.84, 36.06], [1.48, 0.33, 34.77], [2.95, 4.84, 33.12], [1.48, 0.34, 31.63], [2.95, 4.84, 30.06], [1.49, 0.33, 28.52], [2.95, 4.84, 26.95], [1.48, 0.32, 25.35]], "relaxed_positions_A": [[5.85, 4.27, 7.15], [2.92, 1.77, 7.14], [4.39, 3.01, 8.37], [1.46, 3.01, 8.36], [5.85, 1.74, 9.57], [2.92, 4.28, 9.58], [2.93, 1.28, 12.03], [0.0, 4.73, 12.03], [1.46, 0.0, 13.23], [4.39, 0.0, 13.23], [2.93, 4.73, 14.42], [0.0, 1.28, 14.42], [0.0, 4.29, 16.85], [2.93, 1.72, 16.85], [4.39, 3.0, 18.05], [1.46, 3.0, 18.05], [0.0, 1.72, 19.24], [2.93, 4.29, 19.24], [2.94, 0.45, 22.96], [0.02, 4.81, 21.4], [1.34, 4.83, 23.24], [4.54, 4.84, 23.24], [2.95, 3.19, 23.03], [0.02, 1.83, 23.72], [0.02, 1.83, 36.09], [4.4, 3.34, 34.79], [0.02, 1.84, 33.15], [4.41, 3.34, 31.66], [0.02, 1.84, 30.08], [4.4, 3.34, 28.52], [0.02, 1.84, 27.0], [4.4, 3.34, 25.38], [2.94, 1.83, 36.09], [1.48, 3.34, 34.79], [2.94, 1.84, 33.15], [1.48, 3.34, 31.66], [2.94, 1.84, 30.08], [1.48, 3.34, 28.52], [2.94, 1.83, 26.96], [1.48, 3.34, 25.38], [0.02, 4.84, 36.09], [4.4, 0.33, 34.79], [0.02, 4.84, 33.15], [4.41, 0.33, 31.66], [0.02, 4.84, 30.08], [4.4, 0.33, 28.52], [0.02, 4.84, 26.97], [4.41, 0.33, 25.38], [2.94, 4.84, 36.09], [1.48, 0.33, 34.79], [2.94, 4.84, 33.15], [1.48, 0.33, 31.66], [2.94, 4.84, 30.08], [1.48, 0.33, 28.52], [2.94, 4.84, 26.94], [1.48, 0.33, 25.38]], "largest_force_eV_per_A": 0.03}, "notes_on_the_results": {"warnings": ["The joined cell has rearranged, moving an atom of Se in SiSe₂ by 1.8 Å, and another search could end elsewhere.", "The crystals have begun to react or mix, and the values include that. These atoms have lost at least half of their shortest bonds to their own crystal, and are bonded to the other: 1 Se of SiSe₂ (from Si to Ti)."]}, "run_times": ["structure search with the learned potential PET-MAD and D3 (56 atoms): 130 s on 16 vCPUs (AMD EPYC).", "r²SCAN+rVV10 potentials and edges of a bulk crystal in our DFT code (6 atoms): 6 s on 16 vCPUs (AMD EPYC).", "HSE06 band edges of a bulk crystal in our DFT code (6 atoms): 11 s on 16 vCPUs (AMD EPYC).", "r²SCAN+rVV10 relaxation of a slab in our DFT code, 5 runs (24 to 56 atoms): 48 to 338 s each on 16 vCPUs (Intel Xeon).", "r²SCAN+rVV10 single point of a slab in our DFT code, 5 runs (24 to 56 atoms): 32 to 224 s each on 16 vCPUs (Intel Xeon)."]}